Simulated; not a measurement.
{"reaction": "RuCl4 + Zn(C2H5)2 → Ru(C2H5)Cl3 + Zn(C2H5)Cl", "what": "Exchange of ligands in the gas: Cl on Ru changes places with C2H5 on the Zn of Zn(C2H5)2.", "about": "One reaction of two uncharged molecules in the gas. The first is a precursor for atomic layer or chemical vapour deposition, a fragment of one or the product of its earlier exchanges, and the other a co-reactant, etchant, by-product or radical that it may meet. Such reactions run where doses overlap, and are only analogues of those on a surface. The reaction was listed by rule, so the same pair may react faster in another way, and its molecules may never have been made. Each is taken as a monomer, though some, such as BH3 and many of Al's, dimerise. Formulas show which atoms are joined, and no multiple bonds.", "method": {"program": "PySCF 2.15.1, in Gaussian basis sets with density fitting. Elements beyond Kr have scalar-relativistic core potentials, and lighter ones no relativity.", "search": "The learned potential OrbMol-v2 searched each molecule's shapes, conformers and spins. It sought the path from random guesses with the bonds half made, and by drawing the free molecules together, and followed each saddle down on both sides. Isomers of one complex are taken to interconvert freely.", "structures": "The lowest few forms of each molecule and the lowest path's saddles were relaxed in ωB97X-D3(BJ), in def2-TZVP with def2-SVP on C and H. So were that path's intermediates, and the reactants' complex and the deepest one where the potential binds them by over 34 kJ/mol, in one whole spin. That functional also gave the harmonic vibrations (by finite differences), the dipoles, the Mayer bond orders and the Hirshfeld charges, whose free atoms are spherical, spin-restricted Hartree–Fock ones.", "energies": "Single points on those structures in def2-TZVPD, with no counterpoise correction. ωB97M-V is the main method, and each molecule has the spin that is lowest in it. Open shells are unrestricted, and so is a singlet saddle, pair's complex or molecule with a partly filled d shell, where ωB97X-D3(BJ) finds that lower. Those states were tested for stability only in that functional, from which the others start. The d⁰ molecules of Cr, Ru and Os were tested too, unless a doubt says otherwise, but are taken as open shells only where all four functionals prefer that by 8 kJ/mol or more, since exact exchange favours it. Other singlet molecules are restricted and untested. r²SCAN has no exact exchange, and usually puts barriers too low. Spin–orbit coupling is left out, but for the levels of free O, OH and halogen atoms, which are from separate first-order PBE0 runs in our DFT code.", "CCSD(T)": "On restricted Hartree–Fock orbitals with a frozen core, in def2-TZVPP, plus MP2's change on going to def2-QZVPP. It isn't extrapolated to a complete basis. Transition metals' outer s and p shells, and the d shells of Ga to Br and In to I, are correlated in these valence bases with no counterpoise correction, which overbinds their saddles and complexes (by up to 26 kJ/mol, or 39%, in a few tests in MP2).", "thermal_terms": "Ideal gases at 1 bar, of rigid rotors with unscaled harmonic vibrations, each in one conformer. The entropy of modes under about 100 cm⁻¹ is damped by Grimme's formula. All the methods share these terms."}, "known_errors": ["Against measurements on small molecules, ωB97M-V missed three of our five marks. Its reaction enthalpies are off by 7 kJ/mol on average (8%) in 27 cases with no transition metal, which passed, and by 20 (24%) in 14 with one, which missed. Its 16 rates of abstraction are off threefold on average, which passed. Its 12 other rates are off twentyfold, and their changes between like cases by 106%, which missed. The worst are its only two of transition metals: Ti(NMe2)4 with NH3 is ten million times too slow, for no known reason, and Fe(CO)4 with H2, which changes spin, 20,000 times too fast. Its 20 activation energies are off by 7 kJ/mol (42%), which missed. In that order CCSD(T), which lacks that Ti case, is off by 6%, 16%, elevenfold, eightfold and 21%. Four more cases have no calculated rate. Nearly all the rates are of silanes and germanes, and none is of Mo, W, Ru, Rh or Ir, nor of an exchange between centres, a silylation, an addition to an oxo or a transfer of O.", "In 47 random cases with a rate, most of them small, a separate search from other random starts gave one over ten times higher in 1 (2%), by 300,000 times, and over ten times lower in 2.", "DFT refines only the potential's lowest saddle for a stage, unless that fails. "], "molecules": {"RuCl4": {"spin": "singlet", "other_spins_over_it_kJ_mol": {"quintet": {"ωB97M-V": 25.2, "PW6B95-D3(BJ)": 20.9, "PBE0-D3(BJ)": 6.1, "r²SCAN-D4": -11.8}, "triplet": {"ωB97M-V": 33.0, "PW6B95-D3(BJ)": 28.4, "PBE0-D3(BJ)": 22.0, "r²SCAN-D4": 18.0}}, "reacting_bonds": ["Ru–Cl 2.16 Å, order 1.10"], "charges_e": ["Ru +0.51"], "dipole_D": 0.01, "symmetry_number": 12}, "Zn(C2H5)2": {"spin": "singlet", "reacting_bonds": ["Zn–C 1.96 Å, order 0.97"], "charges_e": ["Zn +0.48"], "dipole_D": 0.13, "symmetry_number": 2}, "Ru(C2H5)Cl3": {"spin": "singlet", "other_spins_over_it_kJ_mol": {"triplet": {"ωB97M-V": 4.6, "PW6B95-D3(BJ)": 2.0, "PBE0-D3(BJ)": -4.0, "r²SCAN-D4": -6.9}}, "reacting_bonds": ["Ru–C 1.98 Å, order 1.07"], "charges_e": ["Ru +0.50"], "dipole_D": 3.15, "symmetry_number": 1}, "Zn(C2H5)Cl": {"spin": "singlet", "reacting_bonds": ["Zn–Cl 2.11 Å, order 1.02"], "charges_e": ["Zn +0.50"], "dipole_D": 2.61, "symmetry_number": 1}}, "reaction_enthalpy_at_298_K_kJ_mol": {"ωB97M-V": -152.4, "PW6B95-D3(BJ)": -146.6, "PBE0-D3(BJ)": -148.1, "r²SCAN-D4": -140.8, "CCSD(T)": -151.6, "range": "11.6 kJ/mol, 8% of their mean size", "signs": "agree"}, "of_which_zero_point_kJ_mol": 2.2, "reaction_entropy_at_298_K_J_mol_K": 7.7, "ωB97M-V_reaction_free_energy_at_1_bar_kJ_mol": {"100 °C": -155.5, "200 °C": -156.7, "300 °C": -157.9, "400 °C": -159.2}, "paths": [{"whole_spin": "singlet", "tries": 160, "path": "The lowest found, which DFT didn't confirm whole, so it has no rate. A lower one may exist.", "stages": [{"no_saddle_in_DFT": "The potential has one between the reactants' complex and the products' complex. DFT converged no saddle from it.", "electronic_energy_of_the_potentials_saddle_over_the_free_reactants_kJ_mol": {"ωB97M-V": -22.7, "PW6B95-D3(BJ)": -29.3, "PBE0-D3(BJ)": -22.3, "r²SCAN-D4": -24.2, "range": "7.0 kJ/mol, 28% of their mean size", "signs": "agree"}}], "lowest_complexes_found": [{"what": "the products' complex", "enthalpy_over_the_free_reactants_at_298_K_kJ_mol": {"ωB97M-V": -241.7, "PW6B95-D3(BJ)": -233.8, "PBE0-D3(BJ)": -224.1, "r²SCAN-D4": -215.4, "range": "26.3 kJ/mol, 11% of their mean size", "signs": "agree"}, "entropy_at_298_K_J_mol_K": -189.4, "parting": ["Ru–Cl 2.47 Å, order 0.56", "Zn–C 4.56 Å, order 0.00"], "forming": ["Ru–C 2.00 Å, order 1.01", "Zn–Cl 2.31 Å, order 0.53"], "other_bonds_between_the_two": ["Ru–C 2.34 Å, order 0.27", "Ru–H 1.87 Å, order 0.25", "Cl–Zn 2.49 Å, order 0.32", "Cl–Zn 2.56 Å, order 0.25"], "charge_on_the_first_reactants_atoms_e": -0.35}]}], "doubts": ["Some of these results are doubtful; see the notes after them."], "notes_on_the_results": {"doubts": ["RuCl4 is lower as a quintet in r²SCAN-D4 (12 kJ/mol), but every method's values are for the singlet.", "Ru(C2H5)Cl3 is lower as a triplet in PBE0-D3(BJ) (4 kJ/mol) and r²SCAN-D4 (7 kJ/mol), but every method's values are for the singlet."]}, "run_times": ["search over shapes, conformers and spins, with the learned potential OrbMol-v2, 4 runs (5 to 15 atoms): 19 to 63 s each on 4 vCPUs (AMD EPYC).", "ωB97X-D3(BJ) relaxations and vibrations, and single points in four functionals, in PySCF (5 atoms): 3,400 s on 16 vCPUs (AMD EPYC).", "ωB97X-D3(BJ) relaxations and vibrations, and single points in four functionals, in PySCF, 2 runs (11 to 15 atoms): 303 to 2,797 s each on 8 vCPUs (AMD EPYC, Intel Xeon).", "ωB97X-D3(BJ) relaxations and vibrations, and single points in four functionals, in PySCF (9 atoms): 205 s on 4 vCPUs (AMD EPYC).", "search for a reaction's path, with the learned potential OrbMol-v2, 2 runs (20 atoms): 553 to 793 s each on 16 vCPUs (AMD EPYC).", "ωB97X-D3(BJ) saddle search and vibrations, and single points in four functionals, in PySCF (20 atoms): 41,401 s on 16 vCPUs (AMD EPYC).", "ωB97X-D3(BJ) relaxation of a complex, its vibrations, and single points in four functionals, in PySCF (20 atoms): 3,008 s on 16 vCPUs (Intel Xeon).", "CCSD(T) in a triple-zeta basis, and MP2 in that and a quadruple-zeta one, in PySCF, 2 runs (5 to 9 atoms): 350 to 392 s each on 8 vCPUs (AMD EPYC).", "CCSD(T) in a triple-zeta basis, and MP2 in that and a quadruple-zeta one, in PySCF, 2 runs (11 to 15 atoms): 1,568 to 2,228 s each on 16 vCPUs (AMD EPYC)."]}